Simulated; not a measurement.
{"formula": "Y2Ag2Ge3", "space_group": "Cmcm", "property": "Bader charges", "method": {"name": "r²SCAN, with Bader's analysis of the density", "program": "our DFT code", "known_error": "In our tests on over 100 crystals, our DFT code's and VASP's mean charges of an element differed by 0.01 e in the median, and by about 0.3 e at most, in perchlorates, where our DFT code's match a calculation with all the electrons."}, "notes": ["Sites are numbered by element in the order of the structure's list, and are given only where an element's atoms differ by 0.05 e or more.", "A Bader charge is not an oxidation state: in a salt it's usually smaller, and in an alloy it also counts how the atoms share the space.", "Our own script averages the atoms' charges, and gives any maximum of the density on a bond between two like atoms of a non-metal or metalloid to those atoms.", "Electrons between the atoms, as in an electride, count as an atom's unless the density has a maximum there."], "structure": {"cell": {"a": 4.341, "b": 18.527, "c": 7.072}, "sites": [["Y", "4c", 0, 0.0519, 0.25], ["Y", "4c", 0, 0.8478, 0.25], ["Ag", "8f", 0, 0.3089, 0.5522], ["Ge", "4c", 0, 0.2214, 0.25], ["Ge", "8f", 0, 0.4397, 0.0696]], "relaxed_in": "r²SCAN", "starting_structure": "a guess, made by putting other elements into a known structure and scaling its cell"}, "values": {"mean_charges_e": {"Y": 1.66, "Ag": -0.38, "Ge": -0.85}, "charges_of_unlike_sites_e": {"Ge1": -0.56, "Ge2": -1.0}, "mean_basin_volumes_Å3": {"Y": 16.7, "Ag": 19.6, "Ge": 23.2}}, "ground_state": {"method": "r²SCAN", "program": "our DFT code", "energy_above_hull_meV_per_atom": 42, "magnetic_order": "none"}, "run_times": {"this_property": ["Our DFT code, r²SCAN single point with Bader charges (14 atoms, 360 k-points): 23 s on 16 vCPUs (Intel Xeon)."]}}